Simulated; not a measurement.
{"formula": "LiBa2TcN4", "space_group": "P2_1/m", "property": "Bader charges", "method": {"name": "r²SCAN, with Bader's analysis of the density", "program": "our DFT code", "known_error": "In our tests on over 100 crystals, our DFT code's and VASP's mean charges of an element differed by 0.01 e in the median, and by about 0.3 e at most, in perchlorates, where our DFT code's match a calculation with all the electrons."}, "notes": ["Sites are numbered by element in the order of the structure's list, and are given only where an element's atoms differ by 0.05 e or more.", "A Bader charge is not an oxidation state: in a salt it's usually smaller, and in an alloy it also counts how the atoms share the space.", "Our own script averages the atoms' charges, and gives any maximum of the density on a bond between two like atoms of a non-metal or metalloid to those atoms.", "The remaining notes are on the crystal's structure and ground state.", "The gap in r²SCAN is typically 20 to 30% too narrow, by our tests."], "values": {"mean_charges_e": {"Li": 0.88, "Ba": 1.46, "Tc": 1.9, "N": -1.42}, "charges_of_unlike_sites_e": {"N1": -1.32, "N2": -1.51, "N3": -1.44}, "mean_basin_volumes_Å3": {"Li": 3.4, "Ba": 24.9, "Tc": 11.7, "N": 18.0}}, "structure": {"cell": {"a": 6.507, "b": 5.966, "c": 7.475, "beta": 109.51}, "sites": [["Li", "2e", 0.1526, 0.25, 0.3656], ["Ba", "2e", 0.6945, 0.25, 0.4233], ["Ba", "2e", 0.764, 0.25, 0.9464], ["Tc", "2e", 0.2065, 0.25, 0.7857], ["N", "2e", 0.37, 0.25, 0.0313], ["N", "2e", 0.38, 0.25, 0.635], ["N", "4f", 0.0316, 0.0079, 0.734]], "relaxed_in": "r²SCAN", "starting_structure": "a guess, made by putting other elements into another crystal's structure, and relaxing or resizing it with learned potentials"}, "ground_state": {"method": "r²SCAN", "program": "our DFT code", "energy_above_hull_meV_per_atom": 0, "magnetic_order": "none"}, "run_times": {"this_property": ["Our DFT code, r²SCAN single point with Bader charges (16 atoms, 150 k-points): 17 s on 16 vCPUs (Intel Xeon)."]}}